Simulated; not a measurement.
{"series": "Ordered monolayers: R–NH₂ → RNH₂*; bare β-Mo₂N(001), with an N-rich top layer; 3.69 molecules per nm²", "what_changes": "the tail", "about": "These values are gathered from the members' own records, and the series may have further members that aren't given here. A pair of members is compared in the methods that have both. The methods disagree on it if two put it in opposite orders, each by more than any stated margin, and it's otherwise too close to tell if one is within that margin. Signs are counted likewise. A percentage is null where the mean size is within the margin. Agreement between methods doesn't show that they're right.", "quantities": [{"quantity": "the energy of the equation, per molecule, in eV", "methods_and_checks": ["Plane-wave PAW DFT in VASP 6.6.1, at 0 K with no vibrations. rev-vdW-DF2 relaxed the structures, and r²SCAN+rVV10, optB88-vdW and BEEF-vdW are single points on those. These calculations missed our marks against measured monolayers, as their changes of work function are off by 69 to 87%, mostly too negative, and their energies are unchecked. A second, harder search of 55 random layers found a packing over 0.1 eV lower for 3 of them, by up to 0.3 eV (16%). It moved their changes of work function, which depend strongly on the packing, by about 0.14 eV (12%) on average, and by up to 1.6 eV."], "members": [{"member": "R = butyl", "rev-vdW-DF2": -1.38, "r²SCAN+rVV10": -1.52, "optB88-vdW": -1.5, "BEEF-vdW": -0.92}, {"member": "R = phenyl", "rev-vdW-DF2": -1.33, "r²SCAN+rVV10": -1.5, "optB88-vdW": -1.47, "BEEF-vdW": -0.8}, {"member": "R = octyl", "rev-vdW-DF2": -1.71, "r²SCAN+rVV10": -1.85, "optB88-vdW": -1.96, "BEEF-vdW": -1.16}, {"member": "R = 1H,1H,2H,2H-perfluorodecyl", "rev-vdW-DF2": -1.77, "r²SCAN+rVV10": -2.15, "optB88-vdW": -2.3, "BEEF-vdW": -1.57}, {"member": "R = octadecyl", "rev-vdW-DF2": -2.55, "r²SCAN+rVV10": -2.72, "optB88-vdW": -3.17, "BEEF-vdW": -1.73}], "agreement": {"margin": 0.1, "all methods": {"on_each_member's_sign": {"agree": 5, "disagree": 0}, "on_each_pair's_order": {"agree": 8, "disagree": 0, "too_close_to_tell": 2}}, "r²SCAN+rVV10 against rev-vdW-DF2": {"on_each_member's_sign": {"agree": 5, "disagree": 0}, "on_each_pair's_order": {"agree": 8, "disagree": 0, "too_close_to_tell": 2}, "mean_difference": -0.2, "mean_absolute_difference_as_percent_of_the_mean_size": 11.4, "mean_absolute_difference_in_changes_between_members_as_percent_of_their_mean_size": 18.0}, "optB88-vdW against rev-vdW-DF2": {"on_each_member's_sign": {"agree": 5, "disagree": 0}, "on_each_pair's_order": {"agree": 8, "disagree": 0, "too_close_to_tell": 2}, "mean_difference": -0.332, "mean_absolute_difference_as_percent_of_the_mean_size": 19.0, "mean_absolute_difference_in_changes_between_members_as_percent_of_their_mean_size": 49.1}, "BEEF-vdW against rev-vdW-DF2": {"on_each_member's_sign": {"agree": 5, "disagree": 0}, "on_each_pair's_order": {"agree": 8, "disagree": 0, "too_close_to_tell": 2}, "mean_difference": 0.512, "mean_absolute_difference_as_percent_of_the_mean_size": 29.3, "mean_absolute_difference_in_changes_between_members_as_percent_of_their_mean_size": 47.0}}}, {"quantity": "the change of work function, in eV", "methods_and_checks": ["Plane-wave PAW DFT in VASP 6.6.1, at 0 K with no vibrations. rev-vdW-DF2 relaxed the structures, and r²SCAN+rVV10, optB88-vdW and BEEF-vdW are single points on those. These calculations missed our marks against measured monolayers, as their changes of work function are off by 69 to 87%, mostly too negative, and their energies are unchecked. A second, harder search of 55 random layers found a packing over 0.1 eV lower for 3 of them, by up to 0.3 eV (16%). It moved their changes of work function, which depend strongly on the packing, by about 0.14 eV (12%) on average, and by up to 1.6 eV."], "members": [{"member": "R = butyl", "rev-vdW-DF2": -2.06, "r²SCAN+rVV10": -2.02, "optB88-vdW": -2.07, "BEEF-vdW": -1.99}, {"member": "R = phenyl", "rev-vdW-DF2": -1.49, "r²SCAN+rVV10": -1.43, "optB88-vdW": -1.48, "BEEF-vdW": -1.43}, {"member": "R = octyl", "rev-vdW-DF2": -2.11, "r²SCAN+rVV10": -2.03, "optB88-vdW": -2.1, "BEEF-vdW": -2.08}, {"member": "R = 1H,1H,2H,2H-perfluorodecyl", "rev-vdW-DF2": -0.92, "r²SCAN+rVV10": -0.87, "optB88-vdW": -0.9, "BEEF-vdW": -0.84}, {"member": "R = octadecyl", "rev-vdW-DF2": -2.05, "r²SCAN+rVV10": -1.97, "optB88-vdW": -2.04, "BEEF-vdW": -2.04}], "agreement": {"margin": 0.3, "all methods": {"on_each_member's_sign": {"agree": 5, "disagree": 0}, "on_each_pair's_order": {"agree": 7, "disagree": 0, "too_close_to_tell": 3}}, "r²SCAN+rVV10 against rev-vdW-DF2": {"on_each_member's_sign": {"agree": 5, "disagree": 0}, "on_each_pair's_order": {"agree": 7, "disagree": 0, "too_close_to_tell": 3}, "mean_difference": 0.062, "mean_absolute_difference_as_percent_of_the_mean_size": 3.6, "mean_absolute_difference_in_changes_between_members_as_percent_of_their_mean_size": 3.7}, "optB88-vdW against rev-vdW-DF2": {"on_each_member's_sign": {"agree": 5, "disagree": 0}, "on_each_pair's_order": {"agree": 7, "disagree": 0, "too_close_to_tell": 3}, "mean_difference": 0.008, "mean_absolute_difference_as_percent_of_the_mean_size": 0.7, "mean_absolute_difference_in_changes_between_members_as_percent_of_their_mean_size": 2.0}, "BEEF-vdW against rev-vdW-DF2": {"on_each_member's_sign": {"agree": 5, "disagree": 0}, "on_each_pair's_order": {"agree": 7, "disagree": 0, "too_close_to_tell": 3}, "mean_difference": 0.05, "mean_absolute_difference_as_percent_of_the_mean_size": 2.9, "mean_absolute_difference_in_changes_between_members_as_percent_of_their_mean_size": 6.1}}}]}